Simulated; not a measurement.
{"series": "Wet etching by OH⁻ with N(CH₃)₄⁺, with 3 further water molecules: Ge–H, with H or GeH₃ on the centre", "what_changes": "the number of GeH₃ groups on the centre", "about": "These values are gathered from the members' own records, and the series may have further members that aren't given here. A pair of members is compared in the methods that have both. The methods disagree on it if two put it in opposite orders, each by more than any stated margin, and it's otherwise too close to tell if one is within that margin. Signs are counted likewise. A percentage is null where the mean size is within the margin. Agreement between methods doesn't show that they're right.", "quantities": [{"quantity": "the free-energy barrier at 25 °C, in kJ/mol, as the largest rise from the separate reactants, their complex or an intermediate", "methods_and_checks": ["Each cluster is a free molecule, whose name gives the bond that breaks after a dash, or as atoms 1 and 2 of its SMILES, and one step's rate isn't a film's etch rate. The functionals' values are def2-TZVPD single points by PySCF 2.15.1, in SMD water unless another continuum is named, on B3LYP-D4's structures, which a learned potential proposed, and with B3LYP-D4's vibrations. Any CCSD(T) is Psi4 1.11's DLPNO, with MP2's correction to the basis limit and ωB97M-V's solvation. The separate reactants are the cluster alone, and the etchant with its waters, each at 1 mol/L but for water, which is pure. Every method's barrier is along the path whose top is the lowest found by ωB97M-V, though it may start from a minimum beside that path, and every method's highest free energy is on that same path, which needn't be the lowest by the other methods. These calculations missed their check against measurements. ωB97M-V's barriers are 13 kJ/mol (17%) off on average for molecules in water, and order 49 of 53 clearly different pairs rightly, but its differences are about as far off as the measured ones are large. Against films' etch rates it's 27 kJ/mol (30%) off for Si, Ge and their compounds, and 44 (54%) too low for metals' oxides. It orders only 24 of 35 clear pairs of films rightly, and wrongly makes nitride faster than silica in dilute HF, and Ge slower than Si in H₂O₂.", "Water's own path also runs in such a bath, so a barrier above water's doesn't mean that this etchant slows the step.", "The etchant's parts start together, and the cost of bringing them together from a dilute bath is left out."], "members": [{"member": "GeH₃–H", "note": "Associative. Its zero leaves out the coming together of C₄H₁₂N⁺ and OH⁻ from a dilute bath, whose free energy is +6 kJ/mol by ωB97M-V at 1 mol/L, from three waters round each. Its record lists a doubt.", "ωB97M-V": 112.4, "PBE0-D3(BJ)": 114.2, "r²SCAN-D4": 114.7, "LC-ωPBE-D3(BJ)": 119.6, "ωB97M-V in C-PCM": 113.2}, {"member": "GeH₂(GeH₃)–H", "note": "Direct. Its zero leaves out the coming together of C₄H₁₂N⁺ and OH⁻ from a dilute bath, whose free energy is +6 kJ/mol by ωB97M-V at 1 mol/L, from three waters round each. Its record lists a doubt.", "ωB97M-V": 111.0, "PBE0-D3(BJ)": 113.5, "r²SCAN-D4": 117.2, "LC-ωPBE-D3(BJ)": 114.5, "ωB97M-V in C-PCM": 118.4}, {"member": "GeH(GeH₃)₂–H", "note": "Direct. Its zero leaves out the coming together of C₄H₁₂N⁺ and OH⁻ from a dilute bath, whose free energy is +6 kJ/mol by ωB97M-V at 1 mol/L, from three waters round each. Its record lists a doubt.", "ωB97M-V": 109.5, "PBE0-D3(BJ)": 111.5, "r²SCAN-D4": 116.7, "LC-ωPBE-D3(BJ)": 114.6, "ωB97M-V in C-PCM": 125.0}, {"member": "Ge(GeH₃)₃–H", "note": "Direct. Its zero leaves out the coming together of C₄H₁₂N⁺ and OH⁻ from a dilute bath, whose free energy is +6 kJ/mol by ωB97M-V at 1 mol/L, from three waters round each.", "ωB97M-V": 113.8, "PBE0-D3(BJ)": 112.4, "r²SCAN-D4": 114.9, "LC-ωPBE-D3(BJ)": 117.3, "ωB97M-V in C-PCM": 120.5}], "agreement": {"margin": 4.0, "all methods": {"on_each_member's_sign": {"agree": 4, "disagree": 0}, "on_each_pair's_order": {"agree": 0, "disagree": 3, "too_close_to_tell": 3}}, "PBE0-D3(BJ) against ωB97M-V": {"on_each_member's_sign": {"agree": 4, "disagree": 0}, "on_each_pair's_order": {"agree": 0, "disagree": 0, "too_close_to_tell": 6}, "mean_difference": 1.23, "mean_absolute_difference_as_percent_of_the_mean_size": 1.7, "mean_absolute_difference_in_changes_between_members_as_percent_of_their_mean_size": null}, "r²SCAN-D4 against ωB97M-V": {"on_each_member's_sign": {"agree": 4, "disagree": 0}, "on_each_pair's_order": {"agree": 0, "disagree": 0, "too_close_to_tell": 6}, "mean_difference": 4.2, "mean_absolute_difference_as_percent_of_the_mean_size": 3.8, "mean_absolute_difference_in_changes_between_members_as_percent_of_their_mean_size": null}, "LC-ωPBE-D3(BJ) against ωB97M-V": {"on_each_member's_sign": {"agree": 4, "disagree": 0}, "on_each_pair's_order": {"agree": 0, "disagree": 0, "too_close_to_tell": 6}, "mean_difference": 4.82, "mean_absolute_difference_as_percent_of_the_mean_size": 4.3, "mean_absolute_difference_in_changes_between_members_as_percent_of_their_mean_size": null}, "ωB97M-V in C-PCM against ωB97M-V": {"on_each_member's_sign": {"agree": 4, "disagree": 0}, "on_each_pair's_order": {"agree": 0, "disagree": 1, "too_close_to_tell": 5}, "mean_difference": 7.6, "mean_absolute_difference_as_percent_of_the_mean_size": 6.8, "mean_absolute_difference_in_changes_between_members_as_percent_of_their_mean_size": null}}}, {"quantity": "the path's highest free energy above the separate reactants at 25 °C, in kJ/mol", "methods_and_checks": ["Each cluster is a free molecule, whose name gives the bond that breaks after a dash, or as atoms 1 and 2 of its SMILES, and one step's rate isn't a film's etch rate. The functionals' values are def2-TZVPD single points by PySCF 2.15.1, in SMD water unless another continuum is named, on B3LYP-D4's structures, which a learned potential proposed, and with B3LYP-D4's vibrations. Any CCSD(T) is Psi4 1.11's DLPNO, with MP2's correction to the basis limit and ωB97M-V's solvation. The separate reactants are the cluster alone, and the etchant with its waters, each at 1 mol/L but for water, which is pure. Every method's barrier is along the path whose top is the lowest found by ωB97M-V, though it may start from a minimum beside that path, and every method's highest free energy is on that same path, which needn't be the lowest by the other methods. These calculations missed their check against measurements. ωB97M-V's barriers are 13 kJ/mol (17%) off on average for molecules in water, and order 49 of 53 clearly different pairs rightly, but its differences are about as far off as the measured ones are large. Against films' etch rates it's 27 kJ/mol (30%) off for Si, Ge and their compounds, and 44 (54%) too low for metals' oxides. It orders only 24 of 35 clear pairs of films rightly, and wrongly makes nitride faster than silica in dilute HF, and Ge slower than Si in H₂O₂.", "Water's own path also runs in such a bath, so a barrier above water's doesn't mean that this etchant slows the step.", "The etchant's parts start together, and the cost of bringing them together from a dilute bath is left out."], "members": [{"member": "GeH₃–H", "ωB97M-V": 112.4, "PBE0-D3(BJ)": 114.2, "r²SCAN-D4": 114.7, "LC-ωPBE-D3(BJ)": 119.6, "ωB97M-V in C-PCM": 113.2}, {"member": "GeH₂(GeH₃)–H", "ωB97M-V": 111.0, "PBE0-D3(BJ)": 113.5, "r²SCAN-D4": 117.2, "LC-ωPBE-D3(BJ)": 114.5, "ωB97M-V in C-PCM": 118.4}, {"member": "GeH(GeH₃)₂–H", "ωB97M-V": 109.5, "PBE0-D3(BJ)": 111.5, "r²SCAN-D4": 116.7, "LC-ωPBE-D3(BJ)": 114.6, "ωB97M-V in C-PCM": 125.0}, {"member": "Ge(GeH₃)₃–H", "ωB97M-V": 113.8, "PBE0-D3(BJ)": 112.4, "r²SCAN-D4": 114.9, "LC-ωPBE-D3(BJ)": 117.3, "ωB97M-V in C-PCM": 120.5}], "agreement": {"margin": 4.0, "all methods": {"on_each_member's_sign": {"agree": 4, "disagree": 0}, "on_each_pair's_order": {"agree": 0, "disagree": 3, "too_close_to_tell": 3}}, "PBE0-D3(BJ) against ωB97M-V": {"on_each_member's_sign": {"agree": 4, "disagree": 0}, "on_each_pair's_order": {"agree": 0, "disagree": 0, "too_close_to_tell": 6}, "mean_difference": 1.23, "mean_absolute_difference_as_percent_of_the_mean_size": 1.7, "mean_absolute_difference_in_changes_between_members_as_percent_of_their_mean_size": null}, "r²SCAN-D4 against ωB97M-V": {"on_each_member's_sign": {"agree": 4, "disagree": 0}, "on_each_pair's_order": {"agree": 0, "disagree": 0, "too_close_to_tell": 6}, "mean_difference": 4.2, "mean_absolute_difference_as_percent_of_the_mean_size": 3.8, "mean_absolute_difference_in_changes_between_members_as_percent_of_their_mean_size": null}, "LC-ωPBE-D3(BJ) against ωB97M-V": {"on_each_member's_sign": {"agree": 4, "disagree": 0}, "on_each_pair's_order": {"agree": 0, "disagree": 0, "too_close_to_tell": 6}, "mean_difference": 4.82, "mean_absolute_difference_as_percent_of_the_mean_size": 4.3, "mean_absolute_difference_in_changes_between_members_as_percent_of_their_mean_size": null}, "ωB97M-V in C-PCM against ωB97M-V": {"on_each_member's_sign": {"agree": 4, "disagree": 0}, "on_each_pair's_order": {"agree": 0, "disagree": 1, "too_close_to_tell": 5}, "mean_difference": 7.6, "mean_absolute_difference_as_percent_of_the_mean_size": 6.8, "mean_absolute_difference_in_changes_between_members_as_percent_of_their_mean_size": null}}}]}